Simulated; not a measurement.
{"property": "local vibrational modes of a defect", "host": "SiGe, ordered as zinc blende (the real alloy is random)", "formula": "SiGe", "defect": "P on a site of Ge paired with P on a site of Si", "symbol": "P_Ge–P_Si", "charge": "0", "space_group_of_the_host": "F-43m", "series": ["Local modes of P on a site of Ge paired with another defect, in SiGe, ordered as zinc blende (the real alloy is random)", "Local modes of P_Ge–P_Si in SiGe, ordered as zinc blende (the real alloy is random), by charge", "Local modes of P_Ge–P_Si(0) across hosts"], "method": "Every value is calculated by DFT, and not measured, in the plane-wave PAW program VASP 6.6.1, and is in the meta-GGA r²SCAN unless it's under another method's name. The cell has 64 sites, on the lattice of r²SCAN in our DFT code, with a shifted 2×2×2 k-mesh, a cutoff of 500 eV and the PAW files Ge_d, P_GW and Si. Each run began with a rough one in PBEsol. The form and spin that it starts from were the lowest at this charge in HSE06, in a search of many sites, shapes and spins in our DFT code, on an earlier build, in which this charge is stable for some Fermi levels. That leaves out states whose carrier spreads into the host's bands. Such a search misses a lower form in about 4% of cases. r²SCAN relaxed that start, and moved each light atom (P#1 and P#2) by ±0.02 Å along three axes. The other force constants began as the perfect supercell's in r²SCAN, with guessed springs for new bonds. Those that a local mode needs were then calculated, by further moves along it, until at least 95% of it lay along calculated moves. That analysis is by our own code. To compare methods, r²SCAN, the screened hybrid HSE06 and the GGAs PBEsol and RPBE were each set to relax the defect in a cell of 64 sites with one k-point, and to move it there along the highest of those modes, up to three (only the highest of a degenerate set), allowing for a small change in their shape. All keep that one lattice. Each method's own would change its values. There is no dispersion term, spin–orbit coupling, temperature or zero-point expansion of the lattice.", "lab_check": "For modes of heavier atoms, r²SCAN passed a check against 45 measured lines in semiconductors, with none in an oxide. It found no mode for one. Its harmonic values of the rest were 2.0% off on average and 9% at worst, and its changes between defects in one host were 8% off, with the right sign in 269 of the 270 that were over 3%. HSE06 was about 2% off, and PBEsol and RPBE 3 to 4% too low. Over both H and heavier atoms, 45 isotope shifts were 4.6% off. Most of the measured lines were read in abstracts, reviews and tables, and no mode in a gap of the host's bands was among them.", "known_error": "No larger cell was tried in this host. In silicon, a cell of this size with this k-mesh mostly gave wavenumbers up to 3% lower than one of 216 sites, and another structure for H beside Pt or Ag. Harder PAW files at 950 eV changed 115 defects' modes by 0.5% on average and 7% at most. Moving every atom changed three defects' by at most 0.2%. A mode near a band's edge can count as local in one cell and not in another, and one can be missed if it's weakly localised, above all in a gap, or if it lies mostly on a displaced neighbour. Under 1,000 cm⁻¹ HSE06's values, which come from its forces, are now and then rough. ", "definitions": "A local mode here lies outside the perfect crystal's phonon bands (over 1% above their top, or in a gap and 2.5% clear of them), and has at least 30% of its kinetic energy on the light atoms and their neighbours. The defect's other atoms may have modes of their own, which are given apart, and only where they were calculated and lie over 2% above the bands. The point group is that of the atoms within about 3 Å of the defect, to 0.05 Å. Modes that it makes degenerate are given as one, at their mean, since the cell's shape and its k-points can split them, and can lower the point group too. Wavenumbers are harmonic unless they're called anharmonic, and are for each element's commonest isotope. Whether a mode shows in infrared absorption or Raman scattering isn't calculated. A light atom's force constants and own wavenumbers are with every other atom held, along its three principal axes, and aren't lines of a spectrum. Its quartiles are those of the wavenumbers among which its kinetic energy along that axis is shared once all atoms move. Inside the host's bands these are rough, since they rest mostly on the perfect crystal's force constants, and are no sharp lines. A small v is a vacancy.", "notes": ["The perfect host's force constants were calculated with the PAW file Ge_d_GW in place of Ge_d."], "structure_in_r²SCAN": {"shape": "One P lies 0.41 Å from a 4-fold site of Ge, with 3 Si at 2.24 Å. One P lies on a 4-fold site of Si, with 3 Ge at 2.35 Å and 1 P at 2.94 Å. Those two atoms are 2.94 Å apart.", "point_group": "C3v", "atoms_Å": {"P#1": "0.000 0.000 0.000", "P#2": "1.699 -1.700 -1.698", "Si#3": "-1.177 1.176 -1.507", "Si#4": "1.507 1.176 1.176", "Si#5": "-1.176 -1.508 1.176", "Ge#6": "3.044 -3.045 -0.321", "Ge#7": "3.043 -0.322 -3.044", "Ge#8": "0.321 -3.044 -3.044"}, "largest_force_left_eV/Å": 0.006}, "electrons_in_r²SCAN": {"net_spin_μB": 0, "least_gap_within_one_spin_at_the_k_point_eV": 0.51, "energies_of_other_net_spins_above_it_unrelaxed_with_64_sites_and_one_k_point_eV": {"2 μB": 0.71}}, "top_of_the_host's_phonon_bands_in_r²SCAN": "416 cm⁻¹, from the force constants of a perfect cell of 216 sites.", "local_modes": [{"r²SCAN_wavenumber_cm⁻¹": 476, "degeneracy": 2, "split_in_this_cell_into_cm⁻¹": [476, 476], "lies": "15% above the host's phonon bands", "shares_of_its_kinetic_energy": {"P#1": 0.49, "Si#4": 0.16, "Si#3": 0.16, "Si#5": 0.16}, "by_method_with_64_sites_and_one_k_point_cm⁻¹": {"r²SCAN": 462, "HSE06": 473, "PBEsol": 439, "RPBE": 456}, "methods'_range_as_%_of_their_mean": 7.3}], "light_atoms_in_r²SCAN": [{"atom": "P#1", "neighbours_Å": {"Si#4": 2.245, "Si#3": 2.245, "Si#5": 2.245}, "principal_axes": [{"axis": "0.79 0.57 0.22", "force_constant_eV/Å²": 15.2, "own_wavenumber_cm⁻¹": 365, "quartiles_cm⁻¹": [220, 400, 480]}, {"axis": "-0.20 0.59 -0.79", "force_constant_eV/Å²": 15.2, "own_wavenumber_cm⁻¹": 365, "quartiles_cm⁻¹": [220, 400, 480]}, {"axis": "0.58 -0.58 -0.58", "force_constant_eV/Å²": 3.5, "own_wavenumber_cm⁻¹": 175, "quartiles_cm⁻¹": [70, 160, 200]}]}, {"atom": "P#2", "neighbours_Å": {"Ge#6": 2.349, "Ge#7": 2.349, "Ge#8": 2.349}, "principal_axes": [{"axis": "-0.46 0.36 -0.81", "force_constant_eV/Å²": 12.1, "own_wavenumber_cm⁻¹": 326, "quartiles_cm⁻¹": [340, 350, 370]}, {"axis": "0.68 0.73 -0.06", "force_constant_eV/Å²": 12.1, "own_wavenumber_cm⁻¹": 326, "quartiles_cm⁻¹": [340, 350, 370]}, {"axis": "0.58 -0.58 -0.58", "force_constant_eV/Å²": 4.81, "own_wavenumber_cm⁻¹": 205, "quartiles_cm⁻¹": [100, 230, 250]}]}], "bonds_by_method_with_64_sites_and_one_k_point_Å": {"mean from P#1 to Si#4, Si#3 and Si#5": {"r²SCAN": 2.261, "HSE06": 2.258, "PBEsol": 2.283, "RPBE": 2.271}, "mean from P#2 to Ge#6, Ge#7 and Ge#8": {"r²SCAN": 2.354, "HSE06": 2.348, "PBEsol": 2.374, "RPBE": 2.37}}, "host_crystal": {"primitive_cell_Å": ["2.7734 -2.7734 0.0000", "-2.7734 0.0000 -2.7734", "2.7734 2.7734 0.0000"], "supercell_matrices": {"64 sites": [[2, 4, 2], [2, 0, 2], [2, 0, -2]]}}, "run_times": ["r²SCAN relaxation, force constants and local modes, in VASP, in the small cell, on a 2×2×2 k-mesh (64 atoms): 5,451 s on 32 vCPUs (Intel Xeon).", "r²SCAN relaxation and displacements, in VASP, in the small cell (64 atoms): 699 s on 16 vCPUs (AMD EPYC).", "HSE06 relaxation and displacements, in VASP, in the small cell (64 atoms): 769 s on 32 vCPUs (Intel Xeon).", "PBEsol relaxation and displacements, in VASP, in the small cell (64 atoms): 254 s on 16 vCPUs (AMD EPYC).", "RPBE relaxation and displacements, in VASP, in the small cell (64 atoms): 230 s on 16 vCPUs (AMD EPYC).", "r²SCAN single point at another spin, in VASP, in the small cell (64 atoms): 131 s on 16 vCPUs (Intel Xeon)."]}